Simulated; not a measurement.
{"series": "The ideal strength of Cr3Si-type crystals in tension along [1 1 1]", "what_changes": "the crystal", "about": "These values are gathered from the members' own records, and the series may have further members that aren't given here. A pair of members is compared in the methods that have both. The methods disagree on it if two put it in opposite orders, each by more than any stated margin, and it's otherwise too close to tell if one is within that margin. Signs are counted likewise. A percentage is null where the mean size is within the margin. Agreement between methods doesn't show that they're right.", "quantities": [{"quantity": "the peak stress, in GPa", "methods_and_checks": ["The ideal strength is the first peak of the true stress against the engineering strain, along a path that keeps the cell's periodicity and the symmetry that the load leaves. It is an upper bound for a crystal with no defects, and real ones usually fail far below it. Each functional followed its own path in VASP 6.6.1 (a patched build). On the cases calculated so far, the main method missed its check against published measurements, most of them taken from abstracts or at second hand: the limit in tension should be at least the strength of the best whiskers, nanowires and sheets, and was 2.4 times that at the median of 31 axes. But it was over 10% below in 5, mostly fcc metals along [1 1 0], whose measurements are themselves doubtful. Over all, the order was right in 84% of the pairs whose measurements differ by over 30%."], "members": [{"member": "Cr3Si-type Mo3Al", "r2SCAN": 34.0, "PBEsol": 33.8, "RPBE": 30.2}, {"member": "Cr3Si-type Mo3Si", "r2SCAN": 32.8, "PBEsol": 31.8, "RPBE": 28.5}], "agreement": {"margin": 0.2, "all methods": {"on_each_member's_sign": {"agree": 2, "disagree": 0}, "on_each_pair's_order": {"agree": 1, "disagree": 0}}, "PBEsol against r2SCAN": {"on_each_member's_sign": {"agree": 2, "disagree": 0}, "on_each_pair's_order": {"agree": 1, "disagree": 0}, "mean_difference": -0.6, "mean_absolute_difference_as_percent_of_the_mean_size": 1.8, "mean_absolute_difference_in_changes_between_members_as_percent_of_their_mean_size": 66.7}, "RPBE against r2SCAN": {"on_each_member's_sign": {"agree": 2, "disagree": 0}, "on_each_pair's_order": {"agree": 1, "disagree": 0}, "mean_difference": -4.05, "mean_absolute_difference_as_percent_of_the_mean_size": 12.1, "mean_absolute_difference_in_changes_between_members_as_percent_of_their_mean_size": 41.7}}}, {"quantity": "the strain at the peak, in per cent", "methods_and_checks": ["The ideal strength is the first peak of the true stress against the engineering strain, along a path that keeps the cell's periodicity and the symmetry that the load leaves. It is an upper bound for a crystal with no defects, and real ones usually fail far below it. Each functional followed its own path in VASP 6.6.1 (a patched build). On the cases calculated so far, the main method missed its check against published measurements, most of them taken from abstracts or at second hand: the limit in tension should be at least the strength of the best whiskers, nanowires and sheets, and was 2.4 times that at the median of 31 axes. But it was over 10% below in 5, mostly fcc metals along [1 1 0], whose measurements are themselves doubtful. Over all, the order was right in 84% of the pairs whose measurements differ by over 30%."], "members": [{"member": "Cr3Si-type Mo3Al", "r2SCAN": 22.5, "PBEsol": 21.3, "RPBE": 21.3}, {"member": "Cr3Si-type Mo3Si", "r2SCAN": 20.0, "PBEsol": 20.0, "RPBE": 20.0}], "agreement": {"margin": 2.0, "all methods": {"on_each_member's_sign": {"agree": 2, "disagree": 0}, "on_each_pair's_order": {"agree": 0, "disagree": 0, "too_close_to_tell": 1}}, "PBEsol against r2SCAN": {"on_each_member's_sign": {"agree": 2, "disagree": 0}, "on_each_pair's_order": {"agree": 0, "disagree": 0, "too_close_to_tell": 1}, "mean_difference": -0.6, "mean_absolute_difference_as_percent_of_the_mean_size": 2.8, "mean_absolute_difference_in_changes_between_members_as_percent_of_their_mean_size": 48.0}, "RPBE against r2SCAN": {"on_each_member's_sign": {"agree": 2, "disagree": 0}, "on_each_pair's_order": {"agree": 0, "disagree": 0, "too_close_to_tell": 1}, "mean_difference": -0.6, "mean_absolute_difference_as_percent_of_the_mean_size": 2.8, "mean_absolute_difference_in_changes_between_members_as_percent_of_their_mean_size": 48.0}}}]}